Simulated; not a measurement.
{"property": "how strain changes a point defect's energies", "host": "α-Al2O3", "formula": "Al2O3", "defect": "Ca on a site of Al paired with F on a site of O", "symbol": "Ca_Al–F_O", "method": "Plane-wave PAW DFT, in a supercell of 190 sites with one k-point away from Γ, Gaussian smearing of 0.01 eV and no symmetry, at 0 K and without vibrations, dispersion or spin–orbit coupling. Each charge starts from its own lowest site, structure and spin, which a search of many sites, rebonded shapes and random moves had found in r²SCAN and HSE06, without strain and with an older build. HSE06 relaxed the atoms to 0.005 eV/Å without strain, and to 0.01 at each strain of the series. DD-r²SCAN and r²SCAN each moved the atoms again, without strain. Each method has its own lattice and elastic constants, and its cutoff's middle is 510 eV in HSE06, 570 eV in DD-r²SCAN and 570 eV in r²SCAN. DD-r²SCAN is a dielectric-dependent global hybrid on r²SCAN, whose 32.2% of exact exchange is the inverse of r²SCAN's optical permittivity. G₀W₀ gives only the slope of the host's gap, on r²SCAN's orbitals and lattice and among 4×4×4 k-points. Each relaxed cell was searched for lower electronic states, with an open shell's net spin held. A strained one starts from the unstrained structure and magnetic order, so another form may come lower under strain. Dipoles come from the stress less the perfect supercell's, averaged over the defect's own symmetry. Charged formation energies have Kumagai and Oba's correction, with r²SCAN's static permittivity and its slope in the strain. Their dipoles take the band edge's own slope, in place of the program's estimated offset.", "known_error": "Against measurements, and as a share of their mean size, HSE06 missed the volumes of 12 dopants in Si, Ge, GaAs and diamond by 20% on average, the pressure shifts of 16 levels in Si, Ge, GaAs and InP by 19%, and the traceless dipoles of 6 defects in Si and diamond by 26%, with every clear sign right. Most of those levels' shifts are largely the band's own. No other host was checked, and so no oxide or nitride.", "definitions": "Strain and stress are positive in tension. The conventional cell's a lies along x and its b in the plane of x and y, and tensors are listed as xx, yy, zz, yz, xz and xy. The elastic dipole is minus the formation energy's slope in the strain, with the atoms' chemical potentials fixed. The relaxation volume is that energy's slope in the pressure, where 1 Å³ is 6.24 meV/GPa. It's the crystal's change of volume at a fixed number of sites. An atom's listed neighbours are only its nearest, and may leave out bonds that are over about a tenth longer. A charged defect's values depend on where its electrons go, and have the Fermi level tied to the valence band's top unless they name the conduction band. Where a strain splits either edge, dipoles and slopes take its mean, while the series takes the highest valence state and the lowest conduction one. Under biaxial strain the crystal is a film on the named plane with a free face, and under uniaxial stress a bar along the named direction with free sides, both by linear elasticity. Slopes are for the printed orientation under each equivalent plane or direction. The series takes at each sign the one that lowers the energy most, as if the defect could turn. Each charge is oriented and turned by itself, so the difference of two charges' printed slopes needn't be a level's. The values hold only for the printed form and its copies under the host's symmetry. Any form on an unlike site or along an unlike bond wasn't strained, though it can lie close in energy and have slopes of the other sign.", "notes": ["By the search it can also take the charge +2, at which it wasn't strained.", "All the methods share a supercell and k-point that needn't have the host's symmetry. Where an unpaired electron has nearly equal orbitals to choose from, that can pick one or turn the dipole."], "host_crystal": {"space_group": "R-3c", "a_b_c_Å": {"HSE06": [4.753, 4.753, 12.98], "DD-r²SCAN": [4.719, 4.719, 12.89], "r²SCAN": [4.759, 4.759, 12.996]}, "volume_per_atom_Å3": {"HSE06": 8.46, "DD-r²SCAN": 8.29, "r²SCAN": 8.5}, "bulk_modulus_GPa": {"HSE06": 258, "DD-r²SCAN": 277, "r²SCAN": 255}, "elastic_constants_in_HSE06_GPa": {"C11": 500, "C12": 166, "C13": 121, "C14": 21, "C24": -21, "C33": 503, "C44": 150, "C56": 21, "C66": 167}, "band_gap_eV": {"HSE06": 8.17, "DD-r²SCAN": 10.51, "r²SCAN": 7.15}, "gap_under_pressure_meV_per_GPa": {"HSE06": 51.3, "DD-r²SCAN": 50.2, "r²SCAN": 49.6, "G₀W₀": 56.8}, "dipole_to_add_per_unit_charge_for_the_conduction_band_in_HSE06_eV": [17.6, 17.6, 5.3, 0.0, 0.0, 0.0]}, "states": [{"charge": 1, "net_spin_μB": 1, "structure_in_HSE06": {"point_group_within_0.04_Å": "1", "in_words": "One Ca has 5 O at 2.07 to 2.29 Å, 1 F at 2.09 Å and 4 Al at 2.85 to 2.99 Å, and lies 0.28 Å from a site of Al, which in the perfect crystal has 6 neighbours at a mean 1.91 Å. One F has 1 Al at 1.83 Å, 1 Al at 1.99 Å, 1 Ca at 2.09 Å and 1 Al at 2.16 Å, and lies 0.31 Å from a site of O, which in the perfect crystal has 4 neighbours at a mean 1.91 Å. The host's other largest moves are O by 0.49 Å. The largest moments, in μB, are 0.45 on O and 0.39 on O.", "nearest_atoms_Å": ["Ca 0.47 0.88 -0.32", "F -0.47 -0.88 0.32", "Al 0.59 -2.10 1.19", "Al -1.95 -0.63 1.62", "O 2.42 0.66 0.31", "O -0.39 2.73 0.31", "Al -1.98 -0.59 -1.20", "O 1.23 2.15 -2.00", "O -1.05 0.75 -1.99", "O 1.27 -0.50 -1.96", "Al 0.52 3.60 -1.18", "Al 0.50 0.79 -3.18", "Al 2.89 -0.58 -1.08", "O -0.27 4.84 0.16"]}, "Bader_charges_and_volumes_in_HSE06": "Ca +1.56 e and 9.7 Å³; F -0.92 e and 9.8 Å³; the perfect host's Al +2.59 e and 3.1 Å³; the perfect host's O -1.72 e and 12.0 Å³", "elastic_dipole_eV": {"HSE06": [23.6, 16.0, 24.8, -1.2, 3.2, -1.5], "DD-r²SCAN": [24.9, 16.9, 25.3, -1.1, 3.5, -1.5], "r²SCAN": [22.7, 16.5, 23.4, -1.4, 2.7, -1.2]}, "relaxation_volume_Å3": {"HSE06": 13.4, "DD-r²SCAN": 13.0, "r²SCAN": 13.2}, "relaxation_volume_with_the_Fermi_level_at_the_conduction_band_Å3": {"HSE06": 21.6, "DD-r²SCAN": 21.1, "r²SCAN": 21.1}, "slopes_of_the_formation_energy": {"meV_per_%_of_biaxial_strain": {"(0 0 1)": {"HSE06": -277, "DD-r²SCAN": -297, "r²SCAN": -282}}, "meV_per_%_of_strain_under_uniaxial_stress": {"[1 0 0]": {"HSE06": -148, "DD-r²SCAN": -158, "r²SCAN": -142}, "[0 1 0]": {"HSE06": -93, "DD-r²SCAN": -101, "r²SCAN": -96}, "[1 1 0]": {"HSE06": -50, "DD-r²SCAN": -55, "r²SCAN": -60}}}}, {"charge": 0, "net_spin_μB": 0, "structure_in_HSE06": {"point_group_within_0.1_Å": "1", "in_words": "One Ca has 2 O at 2.06 to 2.07 Å, 1 F at 2.08 Å, 3 O at 2.25 to 2.27 Å and 3 Al at 2.84 to 2.88 Å, and lies 0.24 Å from a site of Al, which in the perfect crystal has 6 neighbours at a mean 1.91 Å. One F has 2 Al at 1.83 to 1.98 Å, 1 Ca at 2.08 Å and 1 Al at 2.17 Å, and lies 0.34 Å from a site of O, which in the perfect crystal has 4 neighbours at a mean 1.91 Å. The host's other largest moves are O by 0.32 Å and O by 0.31 Å.", "nearest_atoms_Å": ["Ca 0.49 -0.85 0.34", "F -0.49 0.85 -0.34", "Al 0.59 2.05 -1.20", "Al -1.96 0.58 -1.64", "O -0.37 -2.61 -0.30", "O 2.45 -0.71 -0.31", "Al -2.00 0.54 1.19", "O 1.22 -2.19 1.99", "O 1.30 0.47 1.98", "O -1.05 -0.78 1.99", "Al 0.50 -0.84 3.17", "Al 0.49 -3.61 1.08", "Al 2.90 0.53 1.08"]}, "Bader_charges_and_volumes_in_HSE06": "Ca +1.55 e and 9.6 Å³; F -0.92 e and 9.8 Å³", "elastic_dipole_eV": {"HSE06": [24.2, 21.6, 15.9, -1.0, -1.7, 1.3], "DD-r²SCAN": [25.5, 23.0, 16.0, -0.9, -1.7, 1.3], "r²SCAN": [23.9, 21.5, 15.1, -0.9, -1.6, 1.3]}, "relaxation_volume_Å3": {"HSE06": 12.7, "DD-r²SCAN": 12.4, "r²SCAN": 12.6}, "slopes_of_the_formation_energy": {"meV_per_%_of_biaxial_strain": {"(0 0 1)": {"HSE06": -381, "DD-r²SCAN": -408, "r²SCAN": -382}}, "meV_per_%_of_strain_under_uniaxial_stress": {"[1 0 0]": {"HSE06": -152, "DD-r²SCAN": -162, "r²SCAN": -152}, "[0 1 0]": {"HSE06": -107, "DD-r²SCAN": -118, "r²SCAN": -109}, "[1 1 0]": {"HSE06": -142, "DD-r²SCAN": -152, "r²SCAN": -143}}}}, {"charge": -2, "net_spin_μB": 0, "structure_in_HSE06": {"point_group_within_0.1_Å": "1", "in_words": "One Ca has 5 O at 2.10 to 2.41 Å, 1 F at 2.17 Å and 5 Al at 2.80 to 2.98 Å, and lies 0.34 Å from a site of Al, which in the perfect crystal has 6 neighbours at a mean 1.91 Å. One F lies between the sites, with 1 Al at 1.79 Å, 1 Al at 2.02 Å and 1 Ca at 2.17 Å. A site of O, which in the perfect crystal has 4 neighbours at a mean 1.91 Å, is empty, with 1 Ca at 1.58 Å, 2 Al at 1.83 to 1.87 Å and 1 Al at 2.04 Å from its middle. The host's other largest moves are O by 0.36 Å.", "nearest_atoms_Å": ["Ca 0.32 -1.12 0.06", "F 0.20 1.02 0.42", "Al 0.34 1.50 -1.29", "Al -1.89 0.13 -1.76", "Al 0.39 1.42 2.40", "Al -2.07 0.13 0.83", "O 2.34 -1.13 -0.52", "O -0.46 -2.99 -0.54", "O 1.38 -0.06 1.93", "O -1.14 -1.19 1.77", "O 1.13 -2.62 1.76", "Al 2.84 0.09 0.86", "Al 0.43 -1.28 2.95", "Al 0.39 -3.99 0.84"]}, "Bader_charges_and_volumes_in_HSE06": "Ca +1.48 e and 9.9 Å³; F -0.96 e and 8.8 Å³", "elastic_dipole_eV": {"HSE06": [41.7, 37.6, 10.1, -0.1, -2.0, -0.6], "DD-r²SCAN": [44.0, 39.0, 10.1, -0.1, -1.9, -0.9], "r²SCAN": [41.3, 37.2, 9.2, -0.2, -1.9, -0.7]}, "relaxation_volume_Å3": {"HSE06": 18.1, "DD-r²SCAN": 17.6, "r²SCAN": 17.9}, "relaxation_volume_with_the_Fermi_level_at_the_conduction_band_Å3": {"HSE06": 1.7, "DD-r²SCAN": 1.5, "r²SCAN": 2.0}, "slopes_of_the_formation_energy": {"meV_per_%_of_biaxial_strain": {"(0 0 1)": {"HSE06": -744, "DD-r²SCAN": -781, "r²SCAN": -742}}, "meV_per_%_of_strain_under_uniaxial_stress": {"[1 0 0]": {"HSE06": -287, "DD-r²SCAN": -308, "r²SCAN": -289}, "[0 1 0]": {"HSE06": -251, "DD-r²SCAN": -267, "r²SCAN": -253}, "[1 1 0]": {"HSE06": -244, "DD-r²SCAN": -252, "r²SCAN": -243}}}}], "levels": [{"transition": "(+1/0)", "above_the_valence_band_eV": {"HSE06": 0.68, "DD-r²SCAN": 1.6, "r²SCAN": 0.09}, "growth_of_its_distance_from_the_valence_band_meV_per_GPa": {"HSE06": -5, "DD-r²SCAN": -4, "r²SCAN": -4}, "growth_of_its_distance_from_the_conduction_band_meV_per_GPa": {"HSE06": 56, "DD-r²SCAN": 54, "r²SCAN": 53}}, {"transition": "(0/-2)", "above_the_valence_band_eV": {"HSE06": 7.67, "DD-r²SCAN": 9.0, "r²SCAN": 6.88}, "growth_of_its_distance_from_the_valence_band_meV_per_GPa": {"HSE06": 17, "DD-r²SCAN": 16, "r²SCAN": 17}, "growth_of_its_distance_from_the_conduction_band_meV_per_GPa": {"HSE06": 34, "DD-r²SCAN": 34, "r²SCAN": 33}}], "agreement_of_the_methods": "Each of the defect's volumes and slopes has 3 methods. Of the 21 that aren't close to zero, they agree on every sign, and their range is a median 6% of the largest size. They agree on the order of the charges' volumes.", "series_in_HSE06": {"hydrostatic_pressure": {"volume_change_%": [-1.5, 0.0, 1.5], "pressure_GPa": [3.99, 0.0, -3.74], "band_gap_eV": [8.369, 8.17, 7.973], "charge_+1": {"change_in_formation_energy_meV": [324, 0, -323], "the_same_at_the_conduction_band_meV": [523, 0, -520], "mean_distance_from_Ca_to_its_5_nearest_O_Å": [2.188, 2.197, 2.206], "mean_distance_from_F_to_its_2_nearest_Al_Å": [1.905, 1.911, 1.917]}, "charge_0": {"change_in_formation_energy_meV": [307, 0, -304], "mean_distance_from_Ca_to_its_5_nearest_O_Å": [2.171, 2.18, 2.189], "mean_distance_from_F_to_its_2_nearest_Al_Å": [1.897, 1.903, 1.909]}, "charge_-2": {"change_in_formation_energy_meV": [435, 0, -434], "mean_distance_from_Ca_to_its_3_nearest_O_Å": [2.142, 2.154, 2.165], "mean_distance_from_F_to_its_1_nearest_Al_Å": [1.785, 1.787, 1.787]}, "(+1/0)_above_the_valence_band_eV": [0.658, 0.676, 0.694], "(0/-2)_above_the_valence_band_eV": [7.731, 7.667, 7.602]}, "biaxial_strain_on_(0 0 1)": {"strain_%": [-2.0, -1.0, 0.0, 1.0, 2.0], "stress_GPa": [-13.01, -6.29, 0.0, 5.88, 11.37], "volume_change_per_unit_strain": 1.52, "band_gap_eV": [8.594, 8.408, 8.17, 7.843, 7.519], "rise_of_the_valence_top_beyond_its_mean_slope_meV": [222, 88, 0, -2, -6], "charge_+1": {"change_in_formation_energy_meV": [769, 363, 0, -280, -564], "the_same_at_the_conduction_band_meV": [1193, 601, 0, -607, -1215], "mean_distance_from_Ca_to_its_5_nearest_O_Å": [2.166, 2.181, 2.197, 2.213, 2.23], "mean_distance_from_F_to_its_2_nearest_Al_Å": [1.881, 1.896, 1.911, 1.926, 1.94]}, "charge_0": {"change_in_formation_energy_meV": [764, 382, 0, -381, -759], "mean_distance_from_Ca_to_its_5_nearest_O_Å": [2.148, 2.164, 2.18, 2.196, 2.213], "mean_distance_from_F_to_its_2_nearest_Al_Å": [1.871, 1.887, 1.903, 1.919, 1.935]}, "charge_-2": {"change_in_formation_energy_meV": [959, 548, 0, -753, -1546], "mean_distance_from_Ca_to_its_3_nearest_O_Å": [2.124, 2.137, 2.154, 2.172, 2.193], "mean_distance_from_F_to_its_1_nearest_Al_Å": [1.867, 1.815, 1.787, 1.754, 1.711]}, "(+1/0)_above_the_valence_band_eV": [0.671, 0.695, 0.676, 0.575, 0.481], "(0/-2)_above_the_valence_band_eV": [7.764, 7.75, 7.667, 7.481, 7.273]}, "uniaxial_stress_along_[1 0 0]_unless_another_is_named": {"strain_%": [-1.0, 0.0, 1.0], "stress_GPa": [-4.3, 0.0, 4.23], "volume_change_per_unit_strain": 0.53, "band_gap_eV": [8.242, 8.17, 8.053], "rise_of_the_valence_top_beyond_its_mean_slope_meV": [40, 0, 0], "charge_+1": {"direction": ["[1 1 0]", null, "[1 0 0]"], "change_in_formation_energy_meV": [87, 0, -151], "the_same_at_the_conduction_band_meV": [159, 0, -268], "mean_distance_from_Ca_to_its_5_nearest_O_Å": [2.193, 2.197, 2.202], "mean_distance_from_F_to_its_2_nearest_Al_Å": [1.907, 1.911, 1.918]}, "charge_0": {"direction": ["[0 1 0]", null, "[1 0 0]"], "change_in_formation_energy_meV": [106, 0, -154], "mean_distance_from_Ca_to_its_5_nearest_O_Å": [2.174, 2.18, 2.186], "mean_distance_from_F_to_its_2_nearest_Al_Å": [1.898, 1.903, 1.91]}, "charge_-2": {"direction": ["[1 1 0]", null, "[1 0 0]"], "change_in_formation_energy_meV": [151, 0, -292], "mean_distance_from_Ca_to_its_3_nearest_O_Å": [2.146, 2.154, 2.162], "mean_distance_from_F_to_its_1_nearest_Al_Å": [1.81, 1.787, 1.775]}, "(+1/0)_above_the_valence_band_eV": [0.695, 0.676, 0.672], "(0/-2)_above_the_valence_band_eV": [7.689, 7.667, 7.598]}}, "run_times": ["HSE06 relaxation and search for lower states of the perfect supercell, in the DFT code (190 atoms): 35 s on one H200.", "HSE06 relaxation and search for lower states, in the DFT code, 3 runs (190 atoms): 32 to 51 s each on one H100.", "HSE06 relaxations and searches for lower states under strain of the perfect supercell, in the DFT code (190 atoms): 43 s on one H100.", "HSE06 relaxations and searches for lower states under strain of the perfect supercell, in the DFT code, 4 runs (190 atoms): 38 to 74 s each on one H200.", "HSE06 relaxations and searches for lower states under strain, in the DFT code, 3 runs (190 atoms): 179 to 279 s each on one H100.", "DD-r²SCAN relaxation and search for lower states of the perfect supercell, in the DFT code (190 atoms): 36 s on one H200.", "DD-r²SCAN relaxation and search for lower states, in the DFT code, 3 runs (190 atoms): 35 to 46 s each on one H100.", "r²SCAN relaxation and search for lower states of the perfect supercell, in the DFT code (190 atoms): 118 s on 8 vCPUs (AMD EPYC).", "r²SCAN relaxation and search for lower states, in the DFT code, 3 runs (190 atoms): 172 to 322 s each on 8 vCPUs (AMD EPYC 9755)."]}